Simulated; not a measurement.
{"series": "Wet etching by HO₂⁻, as an oxidant, with 3 further water molecules: Si–H, with F or SiH₃ on the centre", "what_changes": "the number of SiH₃ groups on the centre", "about": "These values are gathered from the members' own records, and the series may have further members that aren't given here. A pair of members is compared in the methods that have both. The methods disagree on it if two put it in opposite orders, each by more than any stated margin, and it's otherwise too close to tell if one is within that margin. Signs are counted likewise. A percentage is null where the mean size is within the margin. Agreement between methods doesn't show that they're right.", "quantities": [{"quantity": "the free-energy barrier at 25 °C, in kJ/mol, as the largest rise from the separate reactants, their complex or an intermediate", "methods_and_checks": ["Each cluster is a free molecule, whose name gives the bond that breaks after a dash, or as atoms 1 and 2 of its SMILES, and one step's rate isn't a film's etch rate. The functionals' values are def2-TZVPD single points by PySCF 2.15.1, in SMD water unless another continuum is named, on B3LYP-D4's structures, which a learned potential proposed, and with B3LYP-D4's vibrations. Any CCSD(T) is Psi4 1.11's DLPNO, with MP2's correction to the basis limit and ωB97M-V's solvation. The separate reactants are the cluster alone, and the etchant with its waters, each at 1 mol/L but for water, which is pure. Every method's barrier is along the path whose top is the lowest found by ωB97M-V, though it may start from a minimum beside that path, and every method's highest free energy is on that same path, which needn't be the lowest by the other methods. These calculations missed their check against measurements. ωB97M-V's barriers are 13 kJ/mol (17%) off on average for molecules in water, and order 49 of 53 clearly different pairs rightly, but its differences are about as far off as the measured ones are large. Against films' etch rates it's 27 kJ/mol (30%) off for Si, Ge and their compounds, and 44 (54%) too low for metals' oxides. It orders only 24 of 35 clear pairs of films rightly, and wrongly makes nitride faster than silica in dilute HF, and Ge slower than Si in H₂O₂.", "In our oxidations by peroxides, ωB97M-V is on average 14 kJ/mol (about 12% of the barrier) above CCSD(T) at 100 highest saddles whose O–O is over 1.7 Å, by up to 49, but on average level with it at 292 shorter ones. So a barrier with a long O–O is probably too high, and its choice between two mechanisms with unlike O–O lengths is unreliable.", "The products' complex is the lowest oxidised form that was found, which may lie further steps beyond the last saddle."], "members": [{"member": "SiF₃–H", "note": "Oxidation in several steps.", "ωB97M-V": 86.6, "PBE0-D3(BJ)": 64.5, "r²SCAN-D4": 28.8, "LC-ωPBE-D3(BJ)": 107.2, "CCSD(T)": 64.8, "ωB97M-V in C-PCM": 88.5}, {"member": "Si(SiH₃)F₂–H", "note": "Oxidation in several steps.", "ωB97M-V": 74.0, "PBE0-D3(BJ)": 66.7, "r²SCAN-D4": 65.1, "LC-ωPBE-D3(BJ)": 93.1, "CCSD(T)": 62.2, "ωB97M-V in C-PCM": 78.2}, {"member": "Si(SiH₃)₂F–H", "note": "Oxidation in several steps.", "ωB97M-V": 68.7, "PBE0-D3(BJ)": 43.4, "r²SCAN-D4": 29.1, "LC-ωPBE-D3(BJ)": 84.6, "CCSD(T)": 43.7, "ωB97M-V in C-PCM": 74.3}, {"member": "Si(SiH₃)₃–H", "note": "Oxidation in several steps.", "ωB97M-V": 104.4, "PBE0-D3(BJ)": 89.0, "r²SCAN-D4": 57.5, "LC-ωPBE-D3(BJ)": 131.0, "CCSD(T)": 91.8, "ωB97M-V in C-PCM": 97.8}], "agreement": {"margin": 4.0, "all methods": {"on_each_member's_sign": {"agree": 4, "disagree": 0}, "on_each_pair's_order": {"agree": 2, "disagree": 2, "too_close_to_tell": 2}}, "PBE0-D3(BJ) against ωB97M-V": {"on_each_member's_sign": {"agree": 4, "disagree": 0}, "on_each_pair's_order": {"agree": 5, "disagree": 0, "too_close_to_tell": 1}, "mean_difference": -17.5, "mean_absolute_difference_as_percent_of_the_mean_size": 21.0, "mean_absolute_difference_in_changes_between_members_as_percent_of_their_mean_size": 50.7}, "r²SCAN-D4 against ωB97M-V": {"on_each_member's_sign": {"agree": 4, "disagree": 0}, "on_each_pair's_order": {"agree": 3, "disagree": 2, "too_close_to_tell": 1}, "mean_difference": -38.3, "mean_absolute_difference_as_percent_of_the_mean_size": 45.9, "mean_absolute_difference_in_changes_between_members_as_percent_of_their_mean_size": 128.7}, "LC-ωPBE-D3(BJ) against ωB97M-V": {"on_each_member's_sign": {"agree": 4, "disagree": 0}, "on_each_pair's_order": {"agree": 6, "disagree": 0}, "mean_difference": 20.5, "mean_absolute_difference_as_percent_of_the_mean_size": 24.6, "mean_absolute_difference_in_changes_between_members_as_percent_of_their_mean_size": 28.1}, "CCSD(T) against ωB97M-V": {"on_each_member's_sign": {"agree": 4, "disagree": 0}, "on_each_pair's_order": {"agree": 5, "disagree": 0, "too_close_to_tell": 1}, "mean_difference": -17.8, "mean_absolute_difference_as_percent_of_the_mean_size": 21.3, "mean_absolute_difference_in_changes_between_members_as_percent_of_their_mean_size": 40.8}, "ωB97M-V in C-PCM against ωB97M-V": {"on_each_member's_sign": {"agree": 4, "disagree": 0}, "on_each_pair's_order": {"agree": 5, "disagree": 0, "too_close_to_tell": 1}, "mean_difference": 1.27, "mean_absolute_difference_as_percent_of_the_mean_size": 5.5, "mean_absolute_difference_in_changes_between_members_as_percent_of_their_mean_size": 32.5}}}, {"quantity": "the path's highest free energy above the separate reactants at 25 °C, in kJ/mol", "methods_and_checks": ["Each cluster is a free molecule, whose name gives the bond that breaks after a dash, or as atoms 1 and 2 of its SMILES, and one step's rate isn't a film's etch rate. The functionals' values are def2-TZVPD single points by PySCF 2.15.1, in SMD water unless another continuum is named, on B3LYP-D4's structures, which a learned potential proposed, and with B3LYP-D4's vibrations. Any CCSD(T) is Psi4 1.11's DLPNO, with MP2's correction to the basis limit and ωB97M-V's solvation. The separate reactants are the cluster alone, and the etchant with its waters, each at 1 mol/L but for water, which is pure. Every method's barrier is along the path whose top is the lowest found by ωB97M-V, though it may start from a minimum beside that path, and every method's highest free energy is on that same path, which needn't be the lowest by the other methods. These calculations missed their check against measurements. ωB97M-V's barriers are 13 kJ/mol (17%) off on average for molecules in water, and order 49 of 53 clearly different pairs rightly, but its differences are about as far off as the measured ones are large. Against films' etch rates it's 27 kJ/mol (30%) off for Si, Ge and their compounds, and 44 (54%) too low for metals' oxides. It orders only 24 of 35 clear pairs of films rightly, and wrongly makes nitride faster than silica in dilute HF, and Ge slower than Si in H₂O₂.", "In our oxidations by peroxides, ωB97M-V is on average 14 kJ/mol (about 12% of the barrier) above CCSD(T) at 100 highest saddles whose O–O is over 1.7 Å, by up to 49, but on average level with it at 292 shorter ones. So a barrier with a long O–O is probably too high, and its choice between two mechanisms with unlike O–O lengths is unreliable.", "The products' complex is the lowest oxidised form that was found, which may lie further steps beyond the last saddle."], "members": [{"member": "SiF₃–H", "ωB97M-V": 29.8, "PBE0-D3(BJ)": 31.8, "r²SCAN-D4": 27.6, "LC-ωPBE-D3(BJ)": 51.4, "CCSD(T)": 31.2, "ωB97M-V in C-PCM": 34.2}, {"member": "Si(SiH₃)F₂–H", "ωB97M-V": 36.1, "PBE0-D3(BJ)": 36.6, "r²SCAN-D4": 30.9, "LC-ωPBE-D3(BJ)": 59.7, "CCSD(T)": 39.2, "ωB97M-V in C-PCM": 31.8}, {"member": "Si(SiH₃)₂F–H", "ωB97M-V": 52.7, "PBE0-D3(BJ)": 34.5, "r²SCAN-D4": 29.1, "LC-ωPBE-D3(BJ)": 76.8, "CCSD(T)": 36.5, "ωB97M-V in C-PCM": 48.6}, {"member": "Si(SiH₃)₃–H", "ωB97M-V": 104.4, "PBE0-D3(BJ)": 89.0, "r²SCAN-D4": 57.5, "LC-ωPBE-D3(BJ)": 131.0, "CCSD(T)": 91.8, "ωB97M-V in C-PCM": 97.8}], "agreement": {"margin": 4.0, "all methods": {"on_each_member's_sign": {"agree": 4, "disagree": 0}, "on_each_pair's_order": {"agree": 3, "disagree": 0, "too_close_to_tell": 3}}, "PBE0-D3(BJ) against ωB97M-V": {"on_each_member's_sign": {"agree": 4, "disagree": 0}, "on_each_pair's_order": {"agree": 4, "disagree": 0, "too_close_to_tell": 2}, "mean_difference": -7.78, "mean_absolute_difference_as_percent_of_the_mean_size": 16.2, "mean_absolute_difference_in_changes_between_members_as_percent_of_their_mean_size": 31.8}, "r²SCAN-D4 against ωB97M-V": {"on_each_member's_sign": {"agree": 4, "disagree": 0}, "on_each_pair's_order": {"agree": 3, "disagree": 0, "too_close_to_tell": 3}, "mean_difference": -19.5, "mean_absolute_difference_as_percent_of_the_mean_size": 34.9, "mean_absolute_difference_in_changes_between_members_as_percent_of_their_mean_size": 63.4}, "LC-ωPBE-D3(BJ) against ωB97M-V": {"on_each_member's_sign": {"agree": 4, "disagree": 0}, "on_each_pair's_order": {"agree": 6, "disagree": 0}, "mean_difference": 24.0, "mean_absolute_difference_as_percent_of_the_mean_size": 43.0, "mean_absolute_difference_in_changes_between_members_as_percent_of_their_mean_size": 6.4}, "CCSD(T) against ωB97M-V": {"on_each_member's_sign": {"agree": 4, "disagree": 0}, "on_each_pair's_order": {"agree": 5, "disagree": 0, "too_close_to_tell": 1}, "mean_difference": -6.08, "mean_absolute_difference_as_percent_of_the_mean_size": 14.9, "mean_absolute_difference_in_changes_between_members_as_percent_of_their_mean_size": 29.9}, "ωB97M-V in C-PCM against ωB97M-V": {"on_each_member's_sign": {"agree": 4, "disagree": 0}, "on_each_pair's_order": {"agree": 5, "disagree": 0, "too_close_to_tell": 1}, "mean_difference": -2.65, "mean_absolute_difference_as_percent_of_the_mean_size": 8.7, "mean_absolute_difference_in_changes_between_members_as_percent_of_their_mean_size": 13.8}}}]}